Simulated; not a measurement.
{"series": "On chlorides, heavier halides and chlorinated surfaces, a metal atom takes 2 PF₃", "what_changes": "the surface", "about": "These values are gathered from the members' own records, and the series may have further members that aren't given here. A pair of members is compared in the methods that have both. The methods disagree on it if two put it in opposite orders, each by more than any stated margin, and it's otherwise too close to tell if one is within that margin. Signs are counted likewise. A percentage is null where the mean size is within the margin. Agreement between methods doesn't show that they're right.", "quantities": [{"quantity": "the energy to take up the last ligand, in eV", "methods_and_checks": ["A model of a step in thermal atomic layer etching. Materials and reagents are varied systematically, so this pair needn't be a known or workable etch. Each value is the energy of its equation's right side less the left, so a large positive one is a very unfavourable step. What isn't in square brackets is a gas. Each gas is the one written molecule, though some would condense or form dimers, as those of Al and Ga do strongly. Plane-wave PAW DFT, with no zero-point terms. Learned potentials proposed the structures, r²SCAN+rVV10 converged them, and any other method is a single point on those. RPBE has no dispersion term, so can put a state that dispersion binds, as it does a large adsorbed molecule, far too high. This sort of step hasn't been checked against measurements on surfaces. With two or more ligands on the atom, one search alone can miss a far lower form. "], "members": [{"member": "CuCl₂(001)", "note": "[Cu with 1 PF₃] + PF₃ → [Cu with 2 PF₃]. In r²SCAN+rVV10 the first PF₃'s uptake costs 0.34 eV. So the state with one may be a forced one, or have a lower form, which makes the second's uptake look stronger. In r²SCAN+rVV10 another spin of the surface lies within 0.3 eV, which the other methods didn't calculate and may prefer. With 2 PF₃, the Cu atom has moved 3.1 Å from its site, and is already partly removed. On the surface the Cu ion changes its valence. In the surface with 2 PF₃ on its Cu atom, the gap has all but closed in r²SCAN+rVV10, and the methods can differ much over that. RPBE and rev-vdW-DF2 are less sure here. Its own record lists a doubt.", "r²SCAN+rVV10": -0.01, "HSE06-D3(BJ)": 0.75, "RPBE": 0.09}, {"member": "LaCl₃(10-10)", "note": "[La with 1 PF₃] + PF₃ → [La with 2 PF₃]. With 2 PF₃, 1 of the surface's own Cl has gone to a new site, and that state's energy includes this, on which the methods can differ much. In r²SCAN+rVV10 the last PF₃'s uptake costs energy. Only forms that hold it on this La atom were counted, so that state may be a forced one, whose energy includes the cost of opening the site, or a lower form was missed. The bonds that tie the atom to the surface fall from 8 to 7. By a learned potential, the surface with 2 PF₃ on its La atom is metastable by about 1.2 eV.", "r²SCAN+rVV10": 0.62, "HSE06-D3(BJ)": 0.65, "rev-vdW-DF2": 0.72, "RPBE": 1.26, "ωB97M-V": 0.77}, {"member": "MgCl₂(10-14)", "note": "[Mg with 1 PF₃] + PF₃ → [Mg with 2 PF₃]. In r²SCAN+rVV10 the last PF₃'s uptake costs energy. Only forms that hold it on this Mg atom were counted, so that state may be a forced one, whose energy includes the cost of opening the site, or a lower form was missed. The bonds that tie the atom to the surface fall from 5 to 4. By a learned potential, the surface with 2 PF₃ on its Mg atom is metastable by about 0.9 eV.", "r²SCAN+rVV10": 0.44, "HSE06-D3(BJ)": 0.57, "rev-vdW-DF2": 0.57, "RPBE": 0.69, "ωB97M-V": 0.64}, {"member": "MnCl₂(10-14)", "note": "[Mn with 1 PF₃] + PF₃ → [Mn with 2 PF₃]. With 2 PF₃, 1 of the surface's own Cl has gone to a new site, and that state's energy includes this, on which the methods can differ much. In r²SCAN+rVV10 the last PF₃'s uptake costs energy. Only forms that hold it on this Mn atom were counted, so that state may be a forced one, whose energy includes the cost of opening the site, or a lower form was missed. The bonds that tie the atom to the surface fall from 5 to 4. By a learned potential, the surface with 2 PF₃ on its Mn atom is metastable by about 0.8 eV.", "r²SCAN+rVV10": 0.24, "HSE06-D3(BJ)": 0.39, "rev-vdW-DF2": 0.4, "RPBE": 0.85, "ωB97M-V": 0.47}, {"member": "NiCl₂(10-14)", "note": "[Ni with 1 PF₃] + PF₃ → [Ni with 2 PF₃]. With 2 PF₃, a form with a ligand on a neighbouring atom may lie lower. In r²SCAN+rVV10 another spin of the surface lies within 0.3 eV, which the other methods didn't calculate and may prefer. With 2 PF₃, 1 of the surface's own Cl has gone to a new site, and that state's energy includes this, on which the methods can differ much. In r²SCAN+rVV10 the last PF₃'s uptake costs energy. Only forms that hold it on this Ni atom were counted, so that state may be a forced one, whose energy includes the cost of opening the site, or a lower form was missed. The bonds that tie the atom to the surface fall from 5 to 4.", "r²SCAN+rVV10": 0.29, "HSE06-D3(BJ)": 0.54, "rev-vdW-DF2": 0.5, "RPBE": 1.05, "ωB97M-V": 0.61}, {"member": "chlorinated monoclinic HfO₂(-111), with 9.2 Cl per nm²", "note": "One of its states wasn't found as a sound minimum, though it may have one."}]}, {"quantity": "the energy for the atom to leave with its ligands, in eV", "methods_and_checks": ["A model of a step in thermal atomic layer etching. Materials and reagents are varied systematically, so this pair needn't be a known or workable etch. Each value is the energy of its equation's right side less the left, so a large positive one is a very unfavourable step. What isn't in square brackets is a gas. Each gas is the one written molecule, though some would condense or form dimers, as those of Al and Ga do strongly. Plane-wave PAW DFT, with no zero-point terms. Learned potentials proposed the structures, r²SCAN+rVV10 converged them, and any other method is a single point on those. RPBE has no dispersion term, so can put a state that dispersion binds, as it does a large adsorbed molecule, far too high. This sort of step hasn't been checked against measurements on surfaces. With two or more ligands on the atom, one search alone can miss a far lower form. "], "members": [{"member": "CuCl₂(001)", "note": "[Cu with 2 PF₃] → [vacancy] + CuCl₂(PF₃)₂. In r²SCAN+rVV10 another spin of the surface lies within 0.3 eV, which the other methods didn't calculate and may prefer. With 2 PF₃, the Cu atom has moved 3.1 Å from its site, and is already partly removed. On the surface the Cu ion changes its valence. In the surface with 2 PF₃ on its Cu atom, the gap has all but closed in r²SCAN+rVV10, and the methods can differ much over that. HSE06-D3(BJ), RPBE and rev-vdW-DF2 are less sure here. Its own record lists a doubt.", "r²SCAN+rVV10": 1.83, "HSE06-D3(BJ)": 1.29, "rev-vdW-DF2": 1.88, "RPBE": 0.02}, {"member": "LaCl₃(10-10)", "note": "[La with 2 PF₃] → [vacancy] + LaCl₃(PF₃)₂. With 2 PF₃, 1 of the surface's own Cl has gone to a new site, and that state's energy includes this, on which the methods can differ much. In r²SCAN+rVV10 the last PF₃'s uptake costs energy. Only forms that hold it on this La atom were counted, so that state may be a forced one, whose energy includes the cost of opening the site, or a lower form was missed. The bonds that tie the atom to the surface fall from 8 to 7. By a learned potential, the surface with 2 PF₃ on its La atom is metastable by about 1.2 eV.", "r²SCAN+rVV10": 3.98, "HSE06-D3(BJ)": 4.19, "rev-vdW-DF2": 3.55, "RPBE": 0.73, "ωB97M-V": 4.44}, {"member": "MgCl₂(10-14)", "note": "[Mg with 2 PF₃] → [vacancy] + MgCl₂(PF₃)₂. In r²SCAN+rVV10 the last PF₃'s uptake costs energy. Only forms that hold it on this Mg atom were counted, so that state may be a forced one, whose energy includes the cost of opening the site, or a lower form was missed. The bonds that tie the atom to the surface fall from 5 to 4. By a learned potential, the surface with 2 PF₃ on its Mg atom is metastable by about 0.9 eV.", "r²SCAN+rVV10": 2.61, "HSE06-D3(BJ)": 2.66, "rev-vdW-DF2": 2.33, "RPBE": 1.08, "ωB97M-V": 2.61}, {"member": "MnCl₂(10-14)", "note": "[Mn with 2 PF₃] → [vacancy] + MnCl₂(PF₃)₂. With 2 PF₃, 1 of the surface's own Cl has gone to a new site, and that state's energy includes this, on which the methods can differ much. In r²SCAN+rVV10 the last PF₃'s uptake costs energy. Only forms that hold it on this Mn atom were counted, so that state may be a forced one, whose energy includes the cost of opening the site, or a lower form was missed. The bonds that tie the atom to the surface fall from 5 to 4. By a learned potential, the surface with 2 PF₃ on its Mn atom is metastable by about 0.8 eV.", "r²SCAN+rVV10": 2.26, "HSE06-D3(BJ)": 2.42, "rev-vdW-DF2": 1.7, "RPBE": 0.04, "ωB97M-V": 2.47}, {"member": "NiCl₂(10-14)", "note": "[Ni with 2 PF₃] → [vacancy] + NiCl₂(PF₃)₂. With 2 PF₃, a form with a ligand on a neighbouring atom may lie lower. In r²SCAN+rVV10 another spin of the surface lies within 0.3 eV, which the other methods didn't calculate and may prefer. With 2 PF₃, 1 of the surface's own Cl has gone to a new site, and that state's energy includes this, on which the methods can differ much. In r²SCAN+rVV10 the last PF₃'s uptake costs energy. Only forms that hold it on this Ni atom were counted, so that state may be a forced one, whose energy includes the cost of opening the site, or a lower form was missed. The bonds that tie the atom to the surface fall from 5 to 4. The Ni ion's spin changes, on which methods differ much.", "r²SCAN+rVV10": 1.98, "HSE06-D3(BJ)": 2.01, "rev-vdW-DF2": 1.08, "RPBE": -0.58, "ωB97M-V": 2.21}, {"member": "chlorinated monoclinic HfO₂(-111), with 9.2 Cl per nm²", "note": "One of its states wasn't found as a sound minimum, though it may have one."}], "agreement": {"margin": 0.03, "all methods but RPBE": {"on_each_member's_sign": {"agree": 5, "disagree": 0}, "on_each_pair's_order": {"agree": 8, "disagree": 2}}, "all methods": {"on_each_member's_sign": {"agree": 3, "disagree": 1, "too_close_to_tell": 1}, "on_each_pair's_order": {"agree": 7, "disagree": 3}}, "HSE06-D3(BJ) against r²SCAN+rVV10": {"on_each_member's_sign": {"agree": 5, "disagree": 0}, "on_each_pair's_order": {"agree": 10, "disagree": 0}, "mean_difference": -0.018, "mean_absolute_difference_as_percent_of_the_mean_size": 7.8, "mean_absolute_difference_in_changes_between_members_as_percent_of_their_mean_size": 33.1}, "rev-vdW-DF2 against r²SCAN+rVV10": {"on_each_member's_sign": {"agree": 5, "disagree": 0}, "on_each_pair's_order": {"agree": 8, "disagree": 2}, "mean_difference": -0.424, "mean_absolute_difference_as_percent_of_the_mean_size": 17.5, "mean_absolute_difference_in_changes_between_members_as_percent_of_their_mean_size": 44.2}, "ωB97M-V against r²SCAN+rVV10": {"on_each_member's_sign": {"agree": 4, "disagree": 0}, "on_each_pair's_order": {"agree": 6, "disagree": 0}, "mean_difference": 0.225, "mean_absolute_difference_as_percent_of_the_mean_size": 8.3, "mean_absolute_difference_in_changes_between_members_as_percent_of_their_mean_size": 22.0}, "RPBE against r²SCAN+rVV10": {"on_each_member's_sign": {"agree": 3, "disagree": 1, "too_close_to_tell": 1}, "on_each_pair's_order": {"agree": 7, "disagree": 2, "too_close_to_tell": 1}, "mean_difference": -2.27, "mean_absolute_difference_as_percent_of_the_mean_size": 89.8, "mean_absolute_difference_in_changes_between_members_as_percent_of_their_mean_size": 85.0}}}, {"quantity": "the energy of the whole removal from this site, in eV", "methods_and_checks": ["A model of a step in thermal atomic layer etching. Materials and reagents are varied systematically, so this pair needn't be a known or workable etch. Each value is the energy of its equation's right side less the left, so a large positive one is a very unfavourable step. What isn't in square brackets is a gas. Each gas is the one written molecule, though some would condense or form dimers, as those of Al and Ga do strongly. Plane-wave PAW DFT, with no zero-point terms. Learned potentials proposed the structures, r²SCAN+rVV10 converged them, and any other method is a single point on those. RPBE has no dispersion term, so can put a state that dispersion binds, as it does a large adsorbed molecule, far too high. This sort of step hasn't been checked against measurements on surfaces. With two or more ligands on the atom, one search alone can miss a far lower form. "], "members": [{"member": "CuCl₂(001)", "note": "[surface] + 2 PF₃ → [vacancy] + CuCl₂(PF₃)₂. HSE06-D3(BJ), RPBE and rev-vdW-DF2 are less sure here. Its own record lists a doubt.", "r²SCAN+rVV10": 2.15, "HSE06-D3(BJ)": 2.56, "rev-vdW-DF2": 1.92, "RPBE": 0.92}, {"member": "LaCl₃(10-10)", "note": "[surface] + 2 PF₃ → [vacancy] + LaCl₃(PF₃)₂.", "r²SCAN+rVV10": 4.05, "HSE06-D3(BJ)": 4.27, "rev-vdW-DF2": 3.87, "RPBE": 2.06, "ωB97M-V": 4.71}, {"member": "MgCl₂(10-14)", "note": "[surface] + 2 PF₃ → [vacancy] + MgCl₂(PF₃)₂.", "r²SCAN+rVV10": 2.62, "HSE06-D3(BJ)": 2.78, "rev-vdW-DF2": 2.61, "RPBE": 1.86, "ωB97M-V": 2.88}, {"member": "MnCl₂(10-14)", "note": "[surface] + 2 PF₃ → [vacancy] + MnCl₂(PF₃)₂.", "r²SCAN+rVV10": 2.03, "HSE06-D3(BJ)": 2.37, "rev-vdW-DF2": 1.78, "RPBE": 0.98, "ωB97M-V": 2.55}, {"member": "NiCl₂(10-14)", "note": "[surface] + 2 PF₃ → [vacancy] + NiCl₂(PF₃)₂. The Ni ion's spin changes, on which methods differ much.", "r²SCAN+rVV10": 1.45, "HSE06-D3(BJ)": 1.9, "rev-vdW-DF2": 0.88, "RPBE": 0.32, "ωB97M-V": 2.25}, {"member": "chlorinated monoclinic HfO₂(-111), with 9.2 Cl per nm²", "note": "[surface] + 2 PF₃ → [vacancy] + HfCl₄(PF₃)₂. It starts from a rebuilt surface, 0.76 eV below the prepared one in r²SCAN+rVV10, in which the Hf atom has already come out onto the surface, 3.2 Å from its site, and has 5 Cl and 1 O as neighbours. Some O and Cl have also changed sites. Around the vacancy, 1 of the surface's own O has changed site. That state's energy includes this, on which the methods can differ much. Its own record lists a doubt.", "r²SCAN+rVV10": 1.62, "HSE06-D3(BJ)": 1.97, "rev-vdW-DF2": 1.53, "ωB97M-V": 2.11}]}, {"quantity": "the energy of the whole removal from the bulk crystal, in eV", "methods_and_checks": ["A model of a step in thermal atomic layer etching. Materials and reagents are varied systematically, so this pair needn't be a known or workable etch. Each value is the energy of its equation's right side less the left, so a large positive one is a very unfavourable step. What isn't in square brackets is a gas. Each gas is the one written molecule, though some would condense or form dimers, as those of Al and Ga do strongly. Plane-wave PAW DFT, with no zero-point terms. Learned potentials proposed the structures, r²SCAN+rVV10 converged them, and any other method is a single point on those. RPBE has no dispersion term, so can put a state that dispersion binds, as it does a large adsorbed molecule, far too high. This sort of step hasn't been checked against measurements on surfaces. With two or more ligands on the atom, one search alone can miss a far lower form. "], "members": [{"member": "CuCl₂(001)", "note": "[Cu's share of the crystal] + 2 PF₃ → CuCl₂(PF₃)₂. It doesn't depend on the face. Its own record lists a doubt.", "r²SCAN+rVV10": 0.6, "HSE06-D3(BJ)": 0.97, "rev-vdW-DF2": 0.7, "RPBE": 0.2}, {"member": "LaCl₃(10-10)", "note": "[La's share of the crystal] + 2 PF₃ → LaCl₃(PF₃)₂. It doesn't depend on the face.", "r²SCAN+rVV10": 2.61, "HSE06-D3(BJ)": 2.82, "rev-vdW-DF2": 2.55, "RPBE": 1.35, "ωB97M-V": 3.07}, {"member": "MgCl₂(10-14)", "note": "[Mg's share of the crystal] + 2 PF₃ → MgCl₂(PF₃)₂. It doesn't depend on the face.", "r²SCAN+rVV10": 1.94, "HSE06-D3(BJ)": 2.08, "rev-vdW-DF2": 1.95, "RPBE": 1.4, "ωB97M-V": 2.19}, {"member": "MnCl₂(10-14)", "note": "[Mn's share of the crystal] + 2 PF₃ → MnCl₂(PF₃)₂. It doesn't depend on the face.", "r²SCAN+rVV10": 1.51, "HSE06-D3(BJ)": 1.77, "rev-vdW-DF2": 1.37, "RPBE": 0.77, "ωB97M-V": 1.94}, {"member": "NiCl₂(10-14)", "note": "[Ni's share of the crystal] + 2 PF₃ → NiCl₂(PF₃)₂. The Ni ion's spin changes, on which methods differ much. It doesn't depend on the face.", "r²SCAN+rVV10": 0.64, "HSE06-D3(BJ)": 1.16, "rev-vdW-DF2": 0.17, "RPBE": -0.18, "ωB97M-V": 1.4}], "agreement": {"margin": 0.03, "all methods but RPBE": {"on_each_member's_sign": {"agree": 5, "disagree": 0}, "on_each_pair's_order": {"agree": 9, "disagree": 1}}, "all methods": {"on_each_member's_sign": {"agree": 4, "disagree": 1}, "on_each_pair's_order": {"agree": 8, "disagree": 2}}, "HSE06-D3(BJ) against r²SCAN+rVV10": {"on_each_member's_sign": {"agree": 5, "disagree": 0}, "on_each_pair's_order": {"agree": 10, "disagree": 0}, "mean_difference": 0.3, "mean_absolute_difference_as_percent_of_the_mean_size": 20.5, "mean_absolute_difference_in_changes_between_members_as_percent_of_their_mean_size": 17.3}, "rev-vdW-DF2 against r²SCAN+rVV10": {"on_each_member's_sign": {"agree": 5, "disagree": 0}, "on_each_pair's_order": {"agree": 9, "disagree": 1}, "mean_difference": -0.112, "mean_absolute_difference_as_percent_of_the_mean_size": 10.7, "mean_absolute_difference_in_changes_between_members_as_percent_of_their_mean_size": 24.2}, "ωB97M-V against r²SCAN+rVV10": {"on_each_member's_sign": {"agree": 4, "disagree": 0}, "on_each_pair's_order": {"agree": 6, "disagree": 0}, "mean_difference": 0.475, "mean_absolute_difference_as_percent_of_the_mean_size": 28.4, "mean_absolute_difference_in_changes_between_members_as_percent_of_their_mean_size": 24.6}, "RPBE against r²SCAN+rVV10": {"on_each_member's_sign": {"agree": 4, "disagree": 1}, "on_each_pair's_order": {"agree": 8, "disagree": 2}, "mean_difference": -0.752, "mean_absolute_difference_as_percent_of_the_mean_size": 51.5, "mean_absolute_difference_in_changes_between_members_as_percent_of_their_mean_size": 37.6}}}]}